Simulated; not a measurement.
{"formula": "Pt4ZnSi3", "space_group": "Pm", "property": "plasma frequency and Fermi velocity", "method": {"name": "r²SCAN", "program": "The DFT code and BoltzTraP2 26.3.1", "known_error": "In our tests on 28 metals, its plasma frequencies missed the measured ones by 13% in the median and were mostly too high, most of all in the magnets Fe and FeSn, at 1.7 and 2.6 times the measured."}, "notes": ["BoltzTraP2 interpolated the bands from 468 irreducible k-points. The sums over the Fermi surface are at 300 K, without spin–orbit coupling. The plasma frequency is Drude's, unscreened. All electrons are taken to have one mean free path λ, which isn't calculated. Correlations that make electrons heavier are left out."], "values": {"plasma_frequency_eV": 4.17, "rms_fermi_velocity_1e5_m_per_s": 6.88, "resistivity_times_mean_free_path_1e-16_ohm_m2": 21.2, "lowest_plasma_frequency_eV": 3.07, "highest_plasma_frequency_eV": 5.54, "resistivity_times_mean_free_path_along_best_axis_1e-16_ohm_m2": 14.0, "resistivity_times_mean_free_path_along_worst_axis_1e-16_ohm_m2": 32.6}, "structure": {"cell": {"a": 5.585, "b": 3.512, "c": 6.149, "beta": 89.82}, "sites": [["Pt", "1a", 0, 0, 0], ["Pt", "1a", 0.4914, 0, 0.0827], ["Pt", "1b", 0.0081, 0.5, 0.5856], ["Pt", "1b", 0.4892, 0.5, 0.461], ["Zn", "1a", 0.6865, 0, 0.7002], ["Si", "1a", 0.1837, 0, 0.3658], ["Si", "1b", 0.3335, 0.5, 0.8478], ["Si", "1b", 0.8153, 0.5, 0.2104]], "relaxed_in": "r²SCAN", "starting_structure": "a guess, made by putting other elements into another crystal's structure, and relaxing or resizing it with learned potentials"}, "ground_state": {"method": "r²SCAN", "program": "dft", "energy_above_hull_meV_per_atom": 0, "magnetic_order": "none"}, "notes_on_the_results": {"notes": ["The plasma frequency is 5.54 eV along b, 3.48 at 13° from the normal to the bc plane and 3.07 at 13° from c, with a root mean square of 4.17. On their own k-mesh, these sums have 0.21 states per eV and atom at the Fermi level.", "The resistivity times λ is 14.0 × 10⁻¹⁶ Ω m² along b, 25.6 at 12° from the normal to the bc plane and 32.6 at 12° from c, with a harmonic mean of 21.2."]}, "run_times": {"this_property": ["r²SCAN single point with band energies, 3 runs (8 atoms, 400 k-points): from 12 s (bands at 171 k-points) to 16 s (bands at 320 k-points) on 16 vCPUs (AMD EPYC), summing to 44 s.", "BoltzTraP2, band interpolation and Boltzmann transport, 2 runs (8 atoms, 4 bands): 7 s (171 irreducible k-points) and 8 s (468 irreducible k-points) on 4 vCPUs (AMD EPYC).", "Together these used 13 vCPU-minutes."]}}